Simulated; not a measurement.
{"formula": "Ca3YRhO6", "space_group": "R-3c", "property": "lattice thermal conductivity", "of": {"temperature_K": 300}, "method": {"name": "the phonons' Boltzmann equation with three-phonon, four-phonon and isotope scattering, and wave-like tunnelling between branches, on forces from r²SCAN", "program": "The DFT code, phono3py 4.13 and FourPhonon 1.3, with our own scripts for the force constants", "known_error": "In our test of r²SCAN near 300 K on 44 crystals that are bonded in three dimensions, it lay typically 13% above single crystals' measured values and 50% above polycrystals', and one in ten was off by a factor of 2."}, "notes": ["The crystal is taken as perfectly ordered, and any mixing of its elements on one kind of site, as in a solid solution, would usually lower the conductivity, and greatly if their masses differ widely.", "The conductivity is a mean over directions, for the perfect lattice as it is at 0 K, whether or not that survives to this temperature.", "The force constants were fitted to the forces in 64 randomly displaced supercells, with Born charges found by perturbation theory with r²SCAN.", "The strongest bonds set the cubic forces' share, which says little of a loosely held atom.", "The carriers' medians are weighted by the heat that each mode carries, and that of the free path needn't be the product of the other two. These medians follow whichever modes still carry the heat, so more scattering can raise them.", "The carriers' speed along a direction is only its part that way, and the figures that name no direction are of the mean.", "Branches are counted from the lowest at each wavevector.", "The phonons' mesh has 375 wavevectors, and a listed mode's share of the heat is that of all its equivalent wavevectors together. The modes nearest Γ also stand for the longer waves that the mesh misses, so their shares, and those of the lowest frequencies, depend on the mesh.", "Tunnelling between branches is in the conductivity, and is left out of the shares of the heat and of the medians.", "Wavevectors q are in the reciprocal axes of the conventional cell.", "The remaining notes are on the crystal's structure and ground state.", "In our tests on compounds of Rh, Ir, Pd, Pt or Au with oxygen or a halogen, the gap in r²SCAN was typically 30 to 50% narrower than HSE06's, which may itself be too wide."], "structure": {"cell": {"a": 9.339, "c": 11.086}, "sites": [["Ca", "18e", 0.3682, 0, 0.25], ["Y", "6a", 0, 0, 0.25], ["Rh", "6b", 0, 0, 0], ["O", "36f", 0.0281, 0.1894, 0.3892]], "relaxed_in": "r²SCAN", "starting_structure": "a guess, made by putting other elements into a known structure and scaling its cell"}, "values": {"conductivity_W_per_m_K": 3.5, "conductivity_by_axis_W_per_m_K": {"a": 2.6, "b": 2.6, "c": 5.4}, "isotopically_pure_conductivity_W_per_m_K": 3.5, "conductivity_in_100_nm_grains_W_per_m_K": 3.0, "conductivity_by_axis_within_one_100_nm_grain_W_per_m_K": {"a": 2.3, "b": 2.3, "c": 4.4}, "frequency_below_which_heat_is_carried_in_100_nm_grains_cm-1": {"50%": 92, "90%": 277}, "percent_of_heat_by_the_lowest_three_branches_in_100_nm_grains": 57, "lattice_thermal_diffusivity_mm2_per_s": 1.3, "isochoric_heat_capacity_MJ_per_m3_K": 2.66, "heat_carriers": {"median_free_path_nm": 12, "median_speed_km_per_s": 3.3, "median_lifetime_ps": 3.4, "percent_of_heat_capacity_that_carries_half_the_heat": 1.1}, "heat_carriers_along_the_best_direction": {"median_speed_km_per_s": 2.8, "median_lifetime_ps": 3.2, "percent_of_heat_capacity_that_carries_half_the_heat": 0.75}, "heat_carriers_along_the_worst_direction": {"median_speed_km_per_s": 2.3, "median_lifetime_ps": 3.4, "percent_of_heat_capacity_that_carries_half_the_heat": 0.56}, "frequency_below_which_heat_is_carried_cm-1": {"50%": 82, "90%": 263}, "percent_of_heat_by_frequency_cm-1": {"0 to 50": 29, "50 to 100": 32, "100 to 150": 17, "150 to 200": 5, "200 to 250": 5, "250 to 300": 5, "300 to 350": 1, "350 to 400": 1, "over 400": 4}, "percent_of_heat_by_branch": {"1": 18, "2": 21, "3": 24, "4": 7, "5": 4, "6": 2, "7 to 66": 24}, "modes_that_carry_the_most_heat": [{"branch": 3, "at": "q = (0, 0, 1/5)", "equivalent_wavevectors": 2, "frequency_cm-1": 46, "speed_km_per_s": 7.6, "lifetime_ps": 26, "percent_of_heat": 5.7}, {"branch": 3, "at": "q = (1/5, 0, 0)", "equivalent_wavevectors": 6, "frequency_cm-1": 49, "speed_km_per_s": 5.9, "lifetime_ps": 7.9, "percent_of_heat": 4.4}, {"branch": 3, "at": "q = (0, 1/5, 1/5)", "equivalent_wavevectors": 6, "frequency_cm-1": 64, "speed_km_per_s": 6.4, "lifetime_ps": 6.6, "percent_of_heat": 3.5}, {"branch": 2, "at": "q = (1/5, 0, 0)", "equivalent_wavevectors": 6, "frequency_cm-1": 30, "speed_km_per_s": 3.8, "lifetime_ps": 14, "percent_of_heat": 3.3}, {"branch": 1, "at": "q = (1/5, 0, 0)", "equivalent_wavevectors": 6, "frequency_cm-1": 24, "speed_km_per_s": 3.2, "lifetime_ps": 15, "percent_of_heat": 2.4}, {"branch": 3, "at": "q = (1/5, 0, 1/5)", "equivalent_wavevectors": 6, "frequency_cm-1": 69, "speed_km_per_s": 6.3, "lifetime_ps": 4.8, "percent_of_heat": 2.4}, {"branch": 2, "at": "q = (0, 1/5, 1/5)", "equivalent_wavevectors": 6, "frequency_cm-1": 39, "speed_km_per_s": 3.9, "lifetime_ps": 11, "percent_of_heat": 2.2}, {"branch": 2, "at": "q = (1/5, 0, 1/5)", "equivalent_wavevectors": 6, "frequency_cm-1": 37, "speed_km_per_s": 3.7, "lifetime_ps": 11, "percent_of_heat": 2.0}], "heat_capacity_weighted_anharmonic_linewidth_percent_of_frequency": 2.7, "cubic_forces_at_classical_thermal_displacements_percent_of_harmonic": 14, "four_phonon_percent_of_heat_carrying_phonons_scattering": 12, "tunnelling_percent_of_conductivity": 17}, "ground_state": {"method": "r²SCAN", "program": "dft", "energy_above_hull_meV_per_atom": 37, "magnetic_order": "none"}, "notes_on_the_results": {"notes": ["The conductivity would be 12% higher without four-phonon scattering, and unchanged in the relaxation-time approximation.", "Our own correction for the longest sound waves, which phono3py's mesh samples poorly, gives 10% of the conductivity.", "The grains' walls are taken to scatter every phonon. The conductivity in grains includes 0.62 W/(m K) of tunnelling, which was calculated again with the walls' scattering added to the modes' widths. The values by axis within one grain include tunnelling.", "Tunnelling isn't calculated again for the mean values without four-phonon scattering and with one isotope of each element, but is held at 0.62 W/(m K).", "By the fitted force constants, the lowest optical mode at Γ is 106 cm⁻¹, moving the atoms mostly perpendicular to c, with 60% of its kinetic energy on Y, 20% on O and 20% on Ca; and the lowest mode of the waves that double the cell, at q = (1/2, 0, 1/2), is 69 cm⁻¹, moving the atoms mostly perpendicular to c, with 32% of its kinetic energy on Y, 27% on O, 23% on Ca and 18% on Rh. A mode can be low because its atoms are heavy, so these shares needn't show which atom is held most loosely.", "A separate calculation of its harmonic spectrum, by frozen waves, found no imaginary mode at its own wavevectors."]}, "run_times": {"this_property": ["Drawing of randomly displaced supercells: 2 s on 4 vCPUs (AMD EPYC).", "r²SCAN single point, 62 runs: from 9 s (88 atoms, 4 k-points) to 28 s (110 atoms, 2×2×2 k-mesh) on 16 vCPUs (AMD EPYC), summing to 16 min.", "r²SCAN single point, 6 runs (66 atoms, 4 k-points): 16 to 24 s each on 4 vCPUs (AMD EPYC), summing to 2.1 min.", "r²SCAN DFPT permittivity and Born charges with their ground state (22 atoms, 54 k-points, further k-points of its own for the field's response): 22 s on 16 vCPUs (AMD EPYC).", "phono3py and FourPhonon, phonon Boltzmann transport with three-phonon scattering and randomly sampled four-phonon processes, after a fit of force constants to given forces (22 atoms, 375 three-phonon q-points): 5.1 min on 16 vCPUs (Intel Xeon).", "Together these used 5.8 vCPU-hours."]}}